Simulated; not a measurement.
{"formula": "Zr3Nb2Sn3", "space_group": "P6_3/mcm", "property": "orbital make-up of the electronic states", "method": {"name": "r²SCAN, with Löwdin's projections of the states", "program": "our DFT code", "known_error": "In our tests on 61 crystals, our DFT code and VASP agreed within 0.05 eV on a centre and 1 point on a share nine times in ten, but another choice of orbitals often changes a share by 10 to 60% of itself, and typically moves a centre by 0.1 eV, or by 0.3 for an early metal's d and 0.7 for a metal's p."}, "notes": ["Our DFT code projects the states on free atoms' orbitals, made orthogonal by Löwdin's method, and our own script averages over energy, so counts and shares are approximate.", "A shell's centre is the mean energy of the middle 80% of its filled states, over all its element's atoms, and its marks are the means around their 10% and 90% points. Its count includes its share of the bonds, so a formally empty shell has one too.", "Energies are from the Fermi level, and states are counted down to −17 eV. A shell may have gaps between its marks, so its centre is a mean and needn't be a level. Weight in a distant band can pull a mark far out, and the centre too.", "Densities of states are of both spins, and are converged to about 5%, except beside narrow peaks and in dips. Those at the Fermi level are averaged over about 0.1 eV, so beside a steep edge they take in its tail.", "The rest of the states lies in shells that aren't named, such as most elements' outer s, or in no orbital, as between the atoms. Most metals' empty p shells aren't projected on, so their neighbours' counts and shares take in part of that weight.", "These states are calculated without spin–orbit coupling, which would split Sn 5p."], "structure": {"cell": {"a": 8.375, "c": 5.623}, "sites": [["Zr", "6g", 0.2476, 0, 0.25], ["Nb", "4d", "1/3", "2/3", 0], ["Sn", "6g", 0.6043, 0, 0.25]], "relaxed_in": "r²SCAN", "starting_structure": "a guess, made by putting other elements into another crystal's structure, and relaxing or resizing it with learned potentials"}, "values": {"filled_shells": {"Zr 4d": {"electrons_per_atom": 3.1, "centre_eV": -1.89, "lower_mark_eV": -5.0, "upper_mark_eV": -0.5}, "Nb 4d": {"electrons_per_atom": 4.4, "centre_eV": -2.13, "lower_mark_eV": -5.1, "upper_mark_eV": -0.6}, "Sn 5s": {"electrons_per_atom": 1.3, "centre_eV": -8.3, "lower_mark_eV": -9.5, "upper_mark_eV": -5.3}, "Sn 5p": {"electrons_per_atom": 2.9, "centre_eV": -3.13, "lower_mark_eV": -5.3, "upper_mark_eV": -1.5}}, "states_at_the_fermi_level_per_eV_per_atom": 0.66, "mean_states_per_eV_per_atom_in_ranges_from_the_fermi_level": {"−1.5 to 0 eV": 0.69, "−0.3 to 0 eV": 0.54, "0 to 0.3 eV": 0.78, "0 to 1.5 eV": 0.75}, "shares_at_the_fermi_level_percent": {"Zr 4d": 52, "Nb 4d": 38, "Sn 5p": 3, "Sn 5s": 1, "the rest": 6}, "states_at_the_fermi_level_per_eV_per_atom_of_its_element": {"Zr 4d": 0.93, "Nb 4d": 1.0, "Sn 5s": 0.015, "Sn 5p": 0.061}}, "ground_state": {"method": "r²SCAN", "program": "our DFT code", "energy_above_hull_meV_per_atom": 4, "magnetic_order": "none"}, "notes_on_the_results": {"notes": ["Within 1.5 eV of the Fermi level the density of states, per eV and atom and averaged over about 0.1 eV, is highest (1.34) at −1.30 eV. It stays above half of that from −2.28 to −0.98 eV, which reaches beyond those 1.5 eV. Within 1.5 eV of the Fermi level it is lowest (0.34) at −0.70 eV."]}, "run_times": {"this_property": ["Our DFT code, r²SCAN single point with density of states (16 atoms, 175 k-points, 972-point k-mesh for the density of states): 30 s on 16 vCPUs (AMD EPYC)."]}}